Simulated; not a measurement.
{"title": "Cl dissolved in IrAl, between its sites and at its vacancies", "series": ["Cl in intermetallic compounds, at vacancies", "Cl in intermetallic compounds, between the sites", "Light impurities in IrAl, at Al vacancies", "Light impurities in IrAl, at Ir vacancies", "Light impurities in IrAl, between the sites"], "method": "Plane-wave PAW DFT in VASP 6.6.1, in a neutral periodic cell of the ideal crystal, of fixed size, with no spin–orbit coupling. The supercells have no spin, though PBEsol tested the guest's main structures for a moment. The learned potentials PET-OMat-S 1.0 and PET-MAD-S 1.6 proposed structures and shaped the optimiser's steps, and give none of the values. r²SCAN relaxed them with quicker settings: a coarse 2×2×2 k-mesh, a smearing of 0.2 eV, a cutoff of 400 eV, and softer PAW datasets, some with fewer semicore shells. Those also gave the guest's force constants, by central differences with the host held still. Its final energies are single points at 500 eV, with the recommended or harder datasets, on a 5×5×5 mesh in the coarse mesh's density (Harris's energy), extrapolated from a smearing of 0.1 eV to none. For those each structure was given any symmetry that it had within 0.1 Å, and stretched to those datasets' lattice, which was relaxed at 800 eV. r²SCAN+rVV10, PBEsol and RPBE gave single points at those structures on the coarse mesh, stretched to each one's own lattice (for r²SCAN+rVV10 only to first order, by the pressure), and take r²SCAN's correction for the mesh and its force constants. Each relaxed its own gases and elements.", "search": "Each potential relaxed the guest from starts all over the crystal and within 2.8 Å of each vacancy, and shook the lowest forms. Forms with a neighbour of another element in the vacancy, and the guest at that neighbour's site, were also sought. r²SCAN screened the unlike low ones by single points, and relaxed the likeliest. A lower form can be missed, and the guest meets no other defect or guest. Twenty random cases were searched again, harder and from another seed but with the same potentials. They gave no lower interstitial, and one trap that was 0.04 eV lower. ", "definitions": "A solution energy is that of putting one guest atom in the crystal, in the lowest form found, and is positive where that costs energy. It's static unless it has the zero-point energies, of the guest and the gas alone. At a vacancy the guest may take the empty site or lie beside it, and the removed atom joins its own pure element (face-centred cubic Al; face-centred cubic Ir), so those energies are lower in a crystal that is poor in that element, and the sites are not for one equilibrium. A binding energy is that gained when an interstitial guest meets a vacancy that is already there. A solubility is the guests per host atom in equilibrium with 1 bar of each named gas, for an ideal gas and guests that don't meet. Above about −2 it only says how far the guest's activity must fall for the solution to be dilute, and any compound that the guest forms with the host would cap it. Values at a temperature count the guest's own harmonic vibrations and its equivalent places, but not the host's vibrations, expansion, melting or changes of phase, which can be worth a decade or two. A relaxation volume is the defect's swelling of the crystal at a fixed shape: the rise in the cell's pressure times its volume, over the bulk modulus for an even scaling of the perfect crystal. A free crystal's can differ much where the crystal is anisotropic or its atoms shift under pressure, and a small one even in sign. The strain energy is roughly what the even swelling would release, and hasn't been taken off.", "known_errors": "We found no sound measurement for this sort of guest and host, so these values are unchecked. In tests, a still finer mesh moved solution and binding energies by up to 0.07 eV (6%) in eight cases, harder datasets at 600 eV by up to 0.04 eV (1%) in six, and a self-consistent density moved five solution energies by up to 0.03 eV (1%). Seventeen metals' vacancies were within 3% of a second program's. The fine mesh's own correction can be 0.6 eV (20 to 60%), so the other methods, which borrow it, aren't wholly independent. The cell's size wasn't tested. Relaxation volumes come from the coarse mesh, and were up to 12% off for five interstitials, and probably about 20% for copper's vacancy, though one doubtful test gave 50%.", "doubts": ["Some of these results are doubtful; see the notes after them."], "host": {"name": "IrAl", "structure": "CsCl type", "space_group": "Pm-3m (221)", "r²SCAN lattice constants, Å": [2.994, 2.994, 2.994], "r²SCAN bulk modulus, under a uniform stretch with no relaxation, GPa": 253, "supercell": "108 sites, about 13 Å or more from their images", "formation energy, eV per atom": {"r²SCAN": -1.07, "r²SCAN+rVV10": -1.06, "PBEsol": -0.94, "RPBE": -0.94}, "r²SCAN mean Bader charges, e": {"Ir": -2.25, "Al": 2.25}}, "forms": {"as an interstitial": {"solution energy, eV": {"from Cl₂ gas": {"static": {"r²SCAN": 8.53, "r²SCAN+rVV10": 8.42, "PBEsol": 7.79, "RPBE": 7.96}, "with zero-point energies": {"r²SCAN": 8.6, "r²SCAN+rVV10": 8.48, "PBEsol": 7.85, "RPBE": 8.02}}, "from HCl, leaving H₂": {"static": {"r²SCAN": 9.51, "r²SCAN+rVV10": 9.39, "PBEsol": 8.73, "RPBE": 8.87}, "with zero-point energies": {"r²SCAN": 9.54, "r²SCAN+rVV10": 9.42, "PBEsol": 8.76, "RPBE": 8.9}}}, "agreement": "r²SCAN, r²SCAN+rVV10, PBEsol and RPBE put the static solution energy from Cl₂ gas from 7.79 to 8.53 eV, a spread of 9% of r²SCAN's value.", "log₁₀ of the solubility in this form": {"under Cl₂": {"100 °C": {"r²SCAN": -120.2, "r²SCAN+rVV10": -118.7, "PBEsol": -110.2, "RPBE": -112.5}, "400 °C": {"r²SCAN": -68.6, "r²SCAN+rVV10": -67.8, "PBEsol": -63.0, "RPBE": -64.3}, "800 °C": {"r²SCAN": -44.6, "r²SCAN+rVV10": -44.1, "PBEsol": -41.1, "RPBE": -41.9}}, "under HCl and H₂": {"100 °C": {"r²SCAN": -133.5, "r²SCAN+rVV10": -131.9, "PBEsol": -123.0, "RPBE": -124.9}, "400 °C": {"r²SCAN": -76.2, "r²SCAN+rVV10": -75.3, "PBEsol": -70.3, "RPBE": -71.4}, "800 °C": {"r²SCAN": -49.5, "r²SCAN+rVV10": -48.9, "PBEsol": -45.8, "RPBE": -46.5}}}, "r²SCAN's lowest form": {"form": "The guest lies 1.67 Å from the nearest site, which is one of Ir.", "guest's nearest atoms' distances, Å": {"Al": [2.08, 2.08], "Ir": [2.17, 2.17]}, "guest's Bader charge, e": -0.96, "guest's Bader volume, Å³": 13.6, "quanta of the guest's vibrations, meV": [46, 56, 57], "relaxation volume, Å³": 26.7, "strain energy of the fixed cell, eV": 0.39, "atoms around the guest (x y z from it, Å)": "Al -0.99 0.00 -1.84; Al -0.99 0.00 1.84; Ir 1.01 1.92 0.00; Ir 1.01 -1.92 0.00; Al 2.31 0.00 -1.47; Al 2.31 0.00 1.47; Ir -2.43 -1.51 0.00; Ir -2.43 1.51 0.00; Al -0.77 -2.99 1.44; Al -0.77 2.99 -1.44; Al -0.77 2.99 1.44; Al -0.77 -2.99 -1.44; Ir 0.76 -1.52 2.96; Ir 0.76 1.52 -2.96; Ir 0.76 -1.52 -2.96; Ir 0.76 1.52 2.96"}}, "at the Al vacancy": {"lone vacancy's formation energy, eV": {"r²SCAN": 1.42, "r²SCAN+rVV10": 1.49, "PBEsol": 1.56, "RPBE": 1.27}, "solution energy, with the making of the vacancy, eV": {"from Cl₂ gas": {"static": {"r²SCAN": 5.93, "r²SCAN+rVV10": 5.76, "PBEsol": 5.08, "RPBE": 5.4}, "with zero-point energies": {"r²SCAN": 5.95, "r²SCAN+rVV10": 5.78, "PBEsol": 5.1, "RPBE": 5.42}}, "from HCl, leaving H₂": {"static": {"r²SCAN": 6.9, "r²SCAN+rVV10": 6.73, "PBEsol": 6.01, "RPBE": 6.31}, "with zero-point energies": {"r²SCAN": 6.89, "r²SCAN+rVV10": 6.72, "PBEsol": 6.0, "RPBE": 6.3}}}, "binding energy, eV": {"static": {"r²SCAN": 4.02, "r²SCAN+rVV10": 4.15, "PBEsol": 4.28, "RPBE": 3.84}, "with zero-point energies": {"r²SCAN": 4.06, "r²SCAN+rVV10": 4.19, "PBEsol": 4.32, "RPBE": 3.88}}, "agreement": "r²SCAN, r²SCAN+rVV10, PBEsol and RPBE put the static binding energy from 3.84 to 4.28 eV, a spread of 11% of r²SCAN's value.", "log₁₀ of the vacancies per host atom that would trap half of the guests": {"100 °C": {"r²SCAN": -54.6, "r²SCAN+rVV10": -56.3, "PBEsol": -58.0, "RPBE": -52.1}, "400 °C": {"r²SCAN": -30.3, "r²SCAN+rVV10": -31.3, "PBEsol": -32.2, "RPBE": -28.9}, "800 °C": {"r²SCAN": -19.1, "r²SCAN+rVV10": -19.7, "PBEsol": -20.2, "RPBE": -18.2}}, "in r²SCAN": {"form": "The guest is on a site of Al, 0.0 Å from its centre.", "guest's nearest atoms' distances, Å": {"Ir": [2.72, 2.72, 2.72, 2.72, 2.72, 2.72, 2.72, 2.72], "Al": [2.97, 2.97, 2.97, 2.97, 2.97, 2.97]}, "guest's Bader charge, e": -0.5, "guest's Bader volume, Å³": 13.9, "quanta of the guest's vibrations, meV": [26, 26, 26], "relaxation volume, Å³": 7.3, "strain energy of the fixed cell, eV": 0.03, "atoms around the guest (x y z from it, Å)": "Ir 1.57 -1.57 -1.57; Ir -1.57 1.57 -1.57; Ir 1.57 1.57 1.57; Ir -1.57 -1.57 -1.57; Ir 1.57 -1.57 1.57; Ir -1.57 1.57 1.57; Ir -1.57 -1.57 1.57; Ir 1.57 1.57 -1.57; Al -2.97 0.00 0.00; Al 0.00 0.00 2.97; Al 0.00 -2.97 0.00; Al 0.00 0.00 -2.97; Al 2.97 0.00 0.00; Al 0.00 2.97 0.00"}}, "at the Ir vacancy": {"lone vacancy's formation energy, eV": {"r²SCAN": 0.67, "r²SCAN+rVV10": 0.73, "PBEsol": 0.66, "RPBE": 0.59}, "solution energy, with the making of the vacancy, eV": {"from Cl₂ gas": {"static": {"r²SCAN": 4.57, "r²SCAN+rVV10": 4.4, "PBEsol": 3.88, "RPBE": 4.33}, "with zero-point energies": {"r²SCAN": 4.59, "r²SCAN+rVV10": 4.42, "PBEsol": 3.9, "RPBE": 4.35}}, "from HCl, leaving H₂": {"static": {"r²SCAN": 5.54, "r²SCAN+rVV10": 5.37, "PBEsol": 4.82, "RPBE": 5.24}, "with zero-point energies": {"r²SCAN": 5.53, "r²SCAN+rVV10": 5.36, "PBEsol": 4.8, "RPBE": 5.23}}}, "binding energy, eV": {"static": {"r²SCAN": 4.64, "r²SCAN+rVV10": 4.75, "PBEsol": 4.57, "RPBE": 4.22}, "with zero-point energies": {"r²SCAN": 4.68, "r²SCAN+rVV10": 4.79, "PBEsol": 4.61, "RPBE": 4.27}}, "agreement": "r²SCAN, r²SCAN+rVV10, PBEsol and RPBE put the static binding energy from 4.22 to 4.75 eV, a spread of 11% of r²SCAN's value.", "log₁₀ of the vacancies per host atom that would trap half of the guests": {"100 °C": {"r²SCAN": -63.8, "r²SCAN+rVV10": -65.2, "PBEsol": -62.8, "RPBE": -58.2}, "400 °C": {"r²SCAN": -35.8, "r²SCAN+rVV10": -36.6, "PBEsol": -35.3, "RPBE": -32.7}, "800 °C": {"r²SCAN": -22.8, "r²SCAN+rVV10": -23.3, "PBEsol": -22.5, "RPBE": -20.9}}, "in r²SCAN": {"form": "The guest is on a site of Ir, 0.67 Å from its centre.", "guest's nearest atoms' distances, Å": {"Al": [2.37, 2.37, 2.37, 2.37, 2.95, 2.95, 2.95, 2.95], "Ir": [2.46]}, "guest's Bader charge, e": -1.09, "guest's Bader volume, Å³": 16.4, "quanta of the guest's vibrations, meV": [22, 22, 28], "relaxation volume, Å³": 7.2, "strain energy of the fixed cell, eV": 0.03, "atoms around the guest (x y z from it, Å)": "Al 0.82 -1.57 1.57; Al 0.82 1.57 -1.57; Al 0.82 1.57 1.57; Al 0.82 -1.57 -1.57; Ir 2.46 0.00 0.00; Al -2.12 1.45 1.45; Al -2.12 -1.45 -1.45; Al -2.12 -1.45 1.45; Al -2.12 1.45 -1.45; Ir -0.70 0.00 3.08; Ir -0.70 -3.08 0.00; Ir -0.70 0.00 -3.08; Ir -0.70 3.08 0.00"}}}, "notes_on_the_results": {"doubts": ["In r²SCAN, vacancies of all its elements, in the crystal's own proportions, cost only -0.02 eV each. So the real crystal is probably full of them, and the ideal one may describe it poorly.", "The fixed cell holds 0.39 eV of strain with the lowest interstitial, and in a larger one its energy would probably be lower by half of that or more."]}, "run_times": ["a perfect crystal, relaxed in r²SCAN in VASP, 4 runs (1 to 2 atoms): 28 to 86 s each on 32 vCPUs (AMD EPYC, Intel Xeon).", "a perfect crystal, relaxed in PBEsol in VASP, 3 runs (1 to 2 atoms): 27 to 42 s each on 32 vCPUs (AMD EPYC).", "a perfect crystal, relaxed in RPBE in VASP, 3 runs (1 to 2 atoms): 27 to 52 s each on 32 vCPUs (AMD EPYC).", "a perfect crystal, relaxed in r²SCAN+rVV10 in VASP, 3 runs (1 to 2 atoms): 52 to 92 s each on 32 vCPUs (AMD EPYC, Intel Xeon).", "a reference gas, relaxed in r²SCAN in VASP, with its vibrations, 3 runs (2 atoms): 197 to 272 s each on 16 vCPUs (AMD EPYC).", "a reference gas, relaxed in PBEsol in VASP, with its vibrations, 3 runs (2 atoms): 118 to 195 s each on 16 vCPUs (AMD EPYC).", "a reference gas, relaxed in RPBE in VASP, with its vibrations, 3 runs (2 atoms): 90 to 118 s each on 16 vCPUs (AMD EPYC).", "a reference gas, relaxed in r²SCAN+rVV10 in VASP, with its vibrations, 3 runs (2 atoms): 550 to 918 s each on 16 vCPUs (AMD EPYC).", "single points in r²SCAN and r²SCAN+rVV10 in VASP, with Bader charges by critic2, and r²SCAN's levels on the fine mesh, 7 runs (107 to 109 atoms): 1,834 to 3,351 s each on 32 vCPUs (AMD EPYC, Intel Xeon).", "a PBEsol single point in VASP, on the coarse mesh, 7 runs (107 to 109 atoms): 454 to 763 s each on 16 vCPUs (AMD EPYC, Intel Xeon).", "a RPBE single point in VASP, on the coarse mesh, 7 runs (107 to 109 atoms): 338 to 742 s each on 16 vCPUs (AMD EPYC, Intel Xeon).", "a search for forms and paths with the learned potential PET-OMat-S 1.0, which only proposes structures (109 atoms): 943 s on 8 vCPUs (AMD EPYC).", "a search for forms and paths with the learned potential PET-MAD-S 1.6, which only proposes structures (109 atoms): 451 s on 8 vCPUs (Intel Xeon).", "the choice of the next runs, with any further paths from the learned potential PET-OMat-S 1.0, 3 runs: 1 to 2 s each on 4 vCPUs (AMD EPYC, Intel Xeon).", "a r²SCAN single point in VASP, to screen a proposed structure, 6 runs (107 to 109 atoms): 403 to 716 s each on 16 vCPUs (AMD EPYC, Intel Xeon).", "a r²SCAN relaxation in VASP, with the guest's force constants, 3 runs (108 to 109 atoms): 1,355 to 3,352 s each on 32 vCPUs (AMD EPYC, Intel Xeon).", "a r²SCAN search for a saddle in VASP, with the guest's force constants and a descent to its ends (109 atoms): 3,974 s on 32 vCPUs (AMD EPYC).", "PBEsol single points in VASP, with and without spin, 4 runs (108 to 109 atoms): 1,116 to 1,736 s each on 16 vCPUs (AMD EPYC).", "a search for single sites' forms with the learned potential PET-MAD-S 1.6, which only proposes structures, 2 runs (107 atoms): 294 to 433 s each on 4 vCPUs (AMD EPYC).", "a search for single sites' forms with the learned potential PET-OMat-S 1.0, which only proposes structures, 2 runs (107 atoms): 166 to 245 s each on 4 vCPUs (AMD EPYC).", "a r²SCAN relaxation in VASP, 2 runs (107 atoms): 640 to 984 s each on 32 vCPUs (AMD EPYC).", "a search for the guest's forms at a vacancy with the learned potential PET-OMat-S 1.0, which only proposes structures, 4 runs (108 atoms): 106 to 118 s each on 8 vCPUs (AMD EPYC, Intel Xeon).", "a search for the guest's forms at a vacancy with the learned potential PET-MAD-S 1.6, which only proposes structures, 2 runs (108 atoms): 124 to 223 s each on 8 vCPUs (AMD EPYC)."]}